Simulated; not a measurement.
{"formula": "Fr2TeBr4Cl2", "space_group": "I4/mmm", "property": "effective masses", "method": {"name": "r²SCAN+rVV10 without spin–orbit coupling or phonons, as the bare bands' conductivity masses, averaged over each edge's carriers at 300 K", "program": "The DFT code and BoltzTraP2 26.3.1", "known_error": "In our tests against HSE06 with spin–orbit coupling, r²SCAN's mean masses were 8% off for the electrons of 12 semiconductors and 13% off for the holes of nine, which were mostly too light."}, "notes": ["A carrier's mass is the harmonic mean over directions.", "The distance to the next band is the least at one k-point, among the states within 0.1 eV of the edge.", "Spin–orbit coupling on its heavy atoms can change the masses markedly.", "Coordinates of k are in the reciprocal axes of the conventional cell.", "The remaining notes are on the crystal's structure and ground state.", "Nearly all the compounds of Fr from which the hull is built are copies of like elements' compounds, so a missing competing phase is likelier than usual.", "The gap of a halide in r²SCAN+rVV10 is typically 25 to 35% too narrow, by our tests."], "values": {"electron_mass_mₑ": 0.52, "electron_masses_by_direction_mₑ": {"in the ab plane": 0.43, "along c": 0.85}, "electron_density_of_states_mass_mₑ": 1.3, "effective_density_of_conduction_states_at_300_K_per_cm3": 3.9e+19, "conduction_bottom_at": "zone-boundary point k = (0.5, 0, 0.5)", "distance_to_the_next_conduction_band_eV": 0.93, "hole_mass_mₑ": 1.5, "hole_masses_by_direction_mₑ": {"in the ab plane": 1.0, "along c": 28}, "hole_density_of_states_mass_mₑ": 3.4, "effective_density_of_valence_states_at_300_K_per_cm3": 1.6e+20, "valence_top_at": "zone-boundary point k = (0.5, 0.5, 0.5)", "distance_to_the_next_valence_band_eV": 0.78}, "structure": {"cell": {"a": 7.633, "c": 10.901}, "sites": [["Fr", "4d", 0, 0.5, 0.25], ["Te", "2a", 0, 0, 0], ["Br", "8h", 0.2518, 0.2518, 0], ["Cl", "4e", 0, 0, 0.2349]], "relaxed_in": "r²SCAN+rVV10", "starting_structure": "a guess, made by putting other elements into another crystal's structure, with its cell estimated from like compounds, by learned potentials and a fit to DFT's volumes"}, "ground_state": {"method": "r²SCAN+rVV10", "program": "dft", "energy_above_hull_meV_per_atom": 3, "magnetic_order": "none"}, "run_times": {"this_property": ["r²SCAN+rVV10 single point with band energies (9 atoms, 3×3×3 k-mesh, bands at 27 k-points): 21 s on 4 vCPUs (Intel Xeon).", "r²SCAN+rVV10 single point with band energies, 5 runs (9 atoms, 3×3×3 k-mesh): from 18 s (bands at 55 k-points) to 44 s (bands at 320 k-points) on 16 vCPUs (Intel Xeon), summing to 2.5 min.", "BoltzTraP2, band interpolation and Boltzmann transport (9 atoms, 3 bands, 458 irreducible k-points): 10 s on 4 vCPUs (Intel Xeon).", "Together these used 42 vCPU-minutes."]}}